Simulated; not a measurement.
{"formula": "Sc2Pt3Ge2", "space_group": "Pbam", "property": "Bader charges", "method": {"name": "r²SCAN, with Bader's analysis of the density", "program": "our DFT code", "known_error": "In our tests on over 100 crystals, our DFT code's and VASP's mean charges of an element differed by 0.01 e in the median, and by about 0.3 e at most, in perchlorates, where our DFT code's match a calculation with all the electrons."}, "notes": ["Sites are numbered by element in the order of the structure's list, and are given only where an element's atoms differ by 0.05 e or more.", "A Bader charge is not an oxidation state: in a salt it's usually smaller, and in an alloy it also counts how the atoms share the space.", "Our own script averages the atoms' charges, and gives any maximum of the density on a bond between two like atoms of a non-metal or metalloid to those atoms.", "Electrons between the atoms, as in an electride, count as an atom's unless the density has a maximum there.", "The values leave out spin–orbit coupling."], "values": {"mean_charges_e": {"Sc": 1.67, "Pt": -1.15, "Ge": 0.05}, "charges_of_unlike_sites_e": {"Pt1": -1.07, "Pt2": -1.19}, "mean_basin_volumes_Å3": {"Sc": 10.8, "Pt": 22.1, "Ge": 14.9}}, "structure": {"cell": {"a": 6.473, "b": 8.902, "c": 4.078}, "sites": [["Sc", "4g", 0.1064, 0.3343, 0], ["Pt", "2a", 0, 0, 0], ["Pt", "4h", 0.1862, 0.5803, 0.5], ["Ge", "4h", 0.0763, 0.8456, 0.5]], "relaxed_in": "r²SCAN", "starting_structure": "a guess, made by putting other elements into another crystal's structure, and relaxing or resizing it with learned potentials"}, "ground_state": {"method": "r²SCAN", "program": "our DFT code", "energy_above_hull_meV_per_atom": 0, "magnetic_order": "none"}, "run_times": {"this_property": ["Our DFT code, r²SCAN single point with Bader charges (14 atoms, 360 k-points): 19 s on 16 vCPUs (AMD EPYC)."]}}